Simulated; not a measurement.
{"material": "Pnma SrZnO₂(001) on Fm-3m K₂PdCl₆(111)", "family": "junctions of semiconductors and insulators", "design": {"substrate": "K2PdCl6", "film": "SrZnO2", "fit": 1}, "method": "One abrupt interface between two stoichiometric slabs in vacuum, at 0 K, with the film strained to the substrate. Indices are on the axes of each space group's standard setting. Each crystal was relaxed beforehand in r²SCAN+rVV10 in VASP. The learned potential PET-MAD ranked its faces and endings, and with D3 chose the arrangement, and but for magnetic metals and some other magnets set the film's thinning and inner displacements and each slab's far face, which DFT holds as they are. r²SCAN+rVV10 in our DFT code (PAW, 480 eV, dipole correction) relaxed up to 6 Å on each side of the interface, and the same atoms of each slab alone, for up to three pairs of endings. The values are those of the pair with the highest work of separation less the cost of its two cuts, which is the potential's less what the bare slabs gain in DFT. Band edges are those of the unstrained bulk crystals in HSE06, plus any spin–orbit shift from r²SCAN in VASP, lined up by the atoms' potentials in each slab's middle, and followed to the interface along any field there.", "check_against_measurements": {"summary": "The valence offsets were compared with published measurements on 103 pairs, whatever face was measured, and the conduction offsets on 40, many of them derived from measured gaps. They were 0.91 and 0.93 eV off (root mean square). Half of the valence offsets were within 0.38 eV, but 19 missed by over 1 eV, and the worst by 3.9 eV. Sorted afterwards, those with a face that is said to be made neutral by a partly filled plane, or with a warning of a field, did no better than predicting no change, and those with a gap of over 6 eV were about 1.2 eV off. The work and the dipole are unchecked. About a fifth of the library was added after this comparison: most of its magnets, ordered alloys and semimetals, every crystal of over 24 atoms, and those with Pr, Nd or a noble gas.", "properties": {"valence offset": {"bar": "missed, with a mean error in a change of 0.92 eV, against a bar of 0.35 and 1.76 for predicting no change", "least_change_taken_as_resolved": "0.95 eV"}, "conduction offset": {"bar": "missed, with a mean error in a change of 0.70 eV, against a bar of 0.35 and 1.42 for predicting no change", "least_change_taken_as_resolved": "0.95 eV"}}}, "known_limit": "Our DFT code often warns that a k-mesh, which is shifted off Γ, lacks the crystal's symmetry. For 107 bulk crystals with that warning, the HSE06 gaps were within 0.1 eV of VASP's. Its effect on the slabs is untested.", "warnings": ["Nothing tests how far the two crystals would react in time, or whether this interface could be grown. Other faces, endings or oxygen contents can give very different values."], "substrate": {"formula": "K2PdCl6", "space_group": "Fm-3m", "lattice_lengths_A": [9.62, 9.62, 9.62], "face": "(111)", "cells_in_the_ending": 1, "outer_planes_before_relaxing": "KCl₃, Pd at 1.4 Å, KCl₃ at 2.7 Å", "on_the_relaxed_bare_face": "each element's outermost atom lies at a depth of 0.0 Å for Cl, 0.2 Å for K and 1.3 Å for Pd", "hse06_gap_eV": 2.14, "r2scan_rvv10_gap_without_spin_orbit_coupling_eV": 1.23, "spin_orbit_coupling_included": true, "bare_ionisation_energy_eV": 7.71, "bare_electron_affinity_eV": 5.57}, "film": {"formula": "SrZnO2", "space_group": "Pnma", "lattice_lengths_A": [5.791, 3.333, 11.318], "face": "(001)", "cells_in_the_ending": 1, "outer_planes_before_relaxing": "O, SrZn at 1.0 Å, O₂ at 2.4 Å", "on_the_relaxed_bare_face": "each element's outermost atom lies at a depth of 0.0 Å for O, 0.6 Å for Zn and 0.9 Å for Sr", "note": "The lattice lengths are the unstrained crystal's, and the bare levels the strained film's.", "hse06_gap_eV": 3.86, "r2scan_rvv10_gap_without_spin_orbit_coupling_eV": 2.74, "spin_orbit_coupling_included": true, "bare_ionisation_energy_eV": 6.23, "bare_electron_affinity_eV": 2.37}, "fit": "2 cells of SrZnO₂(001) on 1 of K₂PdCl₆(111), with [1-10] along [10-1], in 40.1 Å² and 100 atoms; the film is strained by +2.1% and +1.7% in the plane and −1.3% along its normal", "values": {"valence_offset_eV": 0.8, "conduction_offset_eV": 2.52, "work_of_separation_J_per_m2": 0.89, "shortest_distance_across_A": 2.31, "interface_dipole_eV": -0.68, "alignment": "staggered (type II), with the lower conduction edge in K₂PdCl₆ and the higher valence edge in SrZnO₂"}, "standard_errors": {}, "definitions": {"valence_offset_eV": "The film's valence edge less the substrate's.", "conduction_offset_eV": "The film's conduction edge less the substrate's.", "work_of_separation_J_per_m2": "The energy to part the interface into two relaxed slabs, with the film still strained.", "shortest_distance_across_A": "The shortest distance between an atom of the substrate and one of the film.", "interface_dipole_eV": "How far joining raises the film's levels against the substrate's, from where a common vacuum level puts them."}, "search": ["the learned potential PET-MAD, with D3's dispersion, relaxed 32 placings, and has a work of separation of 0.99 J/m² for this one", "K₂PdCl₆ ends, before relaxing and in one cell of its face, in KCl₃, Pd at 1.4 Å, KCl₃ at 2.7 Å", "SrZnO₂ ends, before relaxing and in one cell of its face, in O, SrZn at 1.0 Å, O₂ at 2.4 Å"], "other_endings": [], "bonding": "shortest distance across 2.31 Å (O–Cl, the film's atom first); contacts within 1.17 times their covalent radii and 0.7 Å of both atoms' shortest: O–K 2.5 per nm² at 2.48 Å, Sr–Cl 10.0 per nm² at 3.22–3.24 Å", "structure": {"cell_A": [[6.802, 0.0, 0.0], [-3.401, 5.891, 0.0], [0.0, 0.0, 56.0]], "symbols": "K Cl Cl Cl Pd Cl Cl Cl K K Cl Cl Cl Pd Cl Cl Cl K K Cl Cl Cl Pd Cl Cl Cl K K Cl Cl Cl Pd Cl Cl Cl K O Zn Sr O O Sr Zn O O Zn Sr O O Sr Zn O O Zn Sr O O Sr Zn O O Zn Sr O O Sr Zn O O Zn Sr O O Sr Zn O O Zn Sr O O Sr Zn O O Zn Sr O O Sr Zn O O Zn Sr O O Sr Zn O", "substrate_atoms": 36, "positions_from_the_learned_potential_A": [[0.01, 3.92, 7.04], [5.16, 0.95, 6.83], [3.4, 3.99, 6.83], [1.65, 0.95, 6.83], [-3.39, 5.89, 8.16], [-1.77, 4.95, 9.53], [0.0, 1.88, 9.53], [1.78, 4.95, 9.52], [3.41, 1.96, 9.61], [-3.4, 5.89, 12.39], [1.76, 2.91, 12.44], [3.4, 0.07, 12.44], [5.04, 2.91, 12.44], [3.4, 1.96, 13.78], [5.04, 1.02, 15.12], [3.4, 3.86, 15.12], [1.76, 1.02, 15.12], [-0.0, 3.93, 15.17], [3.4, 1.96, 17.95], [-1.64, 4.88, 17.99], [-0.0, 2.03, 17.99], [1.64, 4.88, 17.99], [-0.0, 3.93, 19.33], [1.64, 2.98, 20.67], [-0.0, 5.82, 20.67], [-1.64, 2.98, 20.67], [-3.4, 5.89, 20.72], [-0.03, 3.9, 23.33], [5.15, 0.9, 23.6], [3.36, 4.0, 23.59], [1.59, 0.91, 23.6], [3.33, 5.84, 25.02], [-1.87, 4.84, 26.54], [-0.13, 1.83, 26.54], [1.71, 4.9, 26.39], [3.29, 1.9, 25.81], [-0.68, 1.54, 49.17], [0.59, 0.31, 48.55], [2.45, 3.34, 48.25], [1.91, 1.07, 47.27], [2.67, 5.43, 46.91], [-0.23, 1.8, 45.85], [3.07, 1.73, 45.7], [1.88, 3.01, 44.76], [0.29, 0.12, 43.86], [5.95, 1.43, 42.87], [2.48, 1.39, 42.83], [2.96, 3.64, 41.61], [0.41, 2.17, 41.44], [3.33, 5.81, 40.21], [1.7, 2.9, 40.18], [2.84, 1.6, 39.19], [-0.66, 1.56, 38.27], [0.48, 0.26, 37.28], [2.25, 3.24, 37.25], [1.77, 0.99, 36.02], [2.62, 5.41, 35.86], [-0.3, 1.77, 34.63], [3.03, 1.73, 34.59], [1.89, 3.04, 33.6], [0.28, 0.15, 32.79], [5.96, 1.41, 31.73], [2.49, 1.42, 31.63], [2.94, 3.68, 30.5], [0.39, 2.02, 30.28], [3.14, 5.72, 29.06], [1.72, 2.8, 29.0], [3.09, 1.77, 28.29], [-2.38, 4.48, 49.17], [-1.11, 3.25, 48.55], [4.15, 0.39, 48.25], [0.21, 4.01, 47.27], [4.38, 2.49, 46.91], [-1.93, 4.74, 45.85], [1.37, 4.68, 45.7], [3.58, 0.06, 44.76], [-1.42, 3.07, 43.86], [4.25, 4.38, 42.87], [0.78, 4.34, 42.83], [4.66, 0.69, 41.61], [-1.29, 5.11, 41.44], [5.03, 2.87, 40.21], [0.0, 5.85, 40.18], [1.14, 4.54, 39.19], [-2.36, 4.51, 38.27], [-1.22, 3.2, 37.28], [3.95, 0.29, 37.25], [0.07, 3.94, 36.02], [4.32, 2.46, 35.86], [-2.0, 4.71, 34.63], [1.33, 4.68, 34.59], [3.59, 0.09, 33.6], [-1.41, 3.1, 32.7], [4.22, 4.43, 31.73], [0.74, 4.34, 31.56], [4.67, 0.68, 30.51], [-1.44, 5.19, 30.28], [-1.65, 2.96, 29.1], [3.3, 0.06, 29.0], [0.67, 4.3, 28.57]], "relaxed_positions_A": [[0.01, 3.92, 7.04], [5.16, 0.95, 6.83], [3.4, 3.99, 6.83], [1.65, 0.95, 6.83], [-3.39, 5.89, 8.16], [-1.77, 4.95, 9.53], [0.0, 1.88, 9.53], [1.78, 4.95, 9.52], [3.41, 1.96, 9.61], [-3.4, 5.89, 12.39], [1.76, 2.91, 12.44], [3.4, 0.07, 12.44], [5.04, 2.91, 12.44], [3.4, 1.96, 13.78], [5.04, 1.02, 15.12], [3.4, 3.86, 15.12], [1.76, 1.02, 15.12], [0.0, 3.93, 15.17], [3.4, 1.96, 17.95], [-1.64, 4.88, 17.99], [0.0, 2.03, 17.99], [1.64, 4.88, 17.99], [0.0, 3.93, 19.33], [1.64, 2.98, 20.67], [0.0, 5.82, 20.67], [-1.64, 2.98, 20.67], [-3.4, 5.89, 20.72], [-0.05, 3.89, 23.4], [5.13, 0.87, 23.64], [3.33, 4.0, 23.64], [1.6, 0.92, 23.5], [3.33, 5.84, 25.04], [-1.85, 4.86, 26.48], [-0.1, 1.84, 26.49], [1.72, 4.91, 26.5], [3.23, 1.86, 25.79], [-0.68, 1.54, 49.15], [0.59, 0.31, 48.53], [2.45, 3.34, 48.23], [1.92, 1.07, 47.25], [2.68, 5.44, 46.89], [-0.22, 1.81, 45.83], [3.08, 1.74, 45.68], [1.88, 3.02, 44.74], [0.29, 0.13, 43.84], [5.96, 1.44, 42.85], [2.48, 1.4, 42.81], [2.96, 3.64, 41.59], [0.41, 2.17, 41.42], [3.33, 5.82, 40.2], [1.71, 2.91, 40.16], [2.84, 1.6, 39.17], [-0.65, 1.57, 38.25], [0.48, 0.27, 37.26], [2.26, 3.25, 37.23], [1.78, 1.0, 36.0], [2.63, 5.42, 35.84], [-0.3, 1.78, 34.61], [3.03, 1.74, 34.57], [1.9, 3.05, 33.58], [0.31, 0.16, 32.72], [5.95, 1.41, 31.71], [2.48, 1.42, 31.65], [2.92, 3.71, 30.45], [0.39, 2.06, 30.24], [3.24, 5.78, 29.07], [1.73, 2.83, 28.99], [3.09, 1.77, 28.27], [-2.38, 4.49, 49.15], [-1.11, 3.26, 48.53], [4.15, 0.4, 48.23], [0.22, 4.02, 47.25], [4.38, 2.5, 46.89], [-1.92, 4.75, 45.83], [1.38, 4.69, 45.68], [3.58, 0.07, 44.74], [-1.41, 3.08, 43.84], [4.26, 4.38, 42.85], [0.78, 4.34, 42.81], [4.66, 0.7, 41.59], [-1.29, 5.12, 41.42], [5.03, 2.87, 40.2], [0.01, 5.86, 40.16], [1.14, 4.55, 39.17], [-2.36, 4.52, 38.25], [-1.22, 3.21, 37.26], [3.96, 0.3, 37.23], [0.08, 3.95, 36.0], [4.33, 2.47, 35.84], [-2.0, 4.72, 34.61], [1.33, 4.68, 34.57], [3.6, 0.1, 33.58], [-1.41, 3.1, 32.63], [4.21, 4.42, 31.71], [0.74, 4.34, 31.61], [4.68, 0.66, 30.45], [-1.41, 5.17, 30.24], [-1.68, 2.94, 29.07], [3.33, 0.06, 28.99], [0.6, 4.26, 28.41]], "largest_force_eV_per_A": 0.028}, "run_times": ["structure search with the learned potential PET-MAD and D3 (100 atoms): 237 s on 16 vCPUs (AMD EPYC).", "r²SCAN+rVV10 potentials and edges of a bulk crystal in our DFT code, 2 runs (9 to 16 atoms): 6 to 10 s each on 16 vCPUs (AMD EPYC, Intel Xeon).", "HSE06 band edges of a bulk crystal in our DFT code, 2 runs (9 to 16 atoms): 8 to 10 s each on 16 vCPUs (AMD EPYC).", "r²SCAN+rVV10 relaxation of a slab in our DFT code, 3 runs (36 to 100 atoms): 56 to 518 s each on 16 vCPUs (Intel Xeon).", "r²SCAN+rVV10 single point of a slab in our DFT code, 3 runs (36 to 100 atoms): 30 to 186 s each on 16 vCPUs (Intel Xeon)."]}